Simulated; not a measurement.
{"title": "Diffusion of Cu through ZrSi₂, as an interstitial", "series": ["Cu in silicides, between the sites", "Guests in ZrSi₂, between the sites"], "method": "Plane-wave PAW DFT in our DFT code, in a neutral periodic cell of the ideal crystal, of fixed size, at 0 K, with no zero-point energy or spin–orbit coupling. The learned potential PET-MAD-S 1.6 proposed starting structures, and gives none of the values. r²SCAN relaxed them with quicker settings: a 2×2×2 k-mesh, a smearing of 0.2 eV, coarser grids, larger cores for a host's late metals, and plane waves that fade out around 390 eV. r²SCAN's energies are single points at those structures, on a 5×5×5 mesh (interpolated from a coarser one) with that cutoff at 450 eV and a search for lower electronic and magnetic states, and are extrapolated from a smearing of 0.1 eV to none. PBEsol, RPBE and optB86b-vdW gave single points on the coarse mesh, with spin only where r²SCAN has moments and with those structures stretched to each one's own lattice, and take r²SCAN's correction for the mesh.", "search": "The potential found 14 forms and tried 82 paths between them. r²SCAN then made 15 relaxations, screened the saddles that could matter by single points, and made 5 climbing-image elastic bands, from bent starts. No saddle's vibrations were calculated. The search lets the guest push out a host atom that stays near, but adds no other defect to the ideal crystal. This is diffusion through the perfect lattice, while in a real film grain boundaries are often much faster.", "definitions": "The migration barrier is the highest saddle of the lowest path found on which the guest can travel without end, over the defect's lowest form. The highest saddle over the guest's own element is the solution energy plus the barrier. The guest comes from face-centred cubic Cu. A relaxation volume is by how much the defect would swell the crystal at a fixed shape (which the bulk modulus also assumes), and directions are on the conventional cell's three axes.", "known_errors": "Interstitials' barriers in compounds haven't been checked against measurements. In tests, a final mesh 1.6 times as dense moved 9 barriers by 0.01 eV on average (0.4% of their size, and 0.03 eV at most), and 21 vacancies' formation energies by 0.03 eV on average (1.4% of their size, and 0.13 eV at most). Cells of twice the size moved 14 barriers by 0.09 eV on average (3.0% of their size, and 0.39 eV at most), and 12 vacancies' formation energies by 0.07 eV on average (2.3% of their size, and 0.29 eV at most). VASP in our DFT code's place moved 7 barriers by 0.01 eV on average (0.3% of their size, and 0.02 eV at most), and 4 vacancies' formation energies by 0.01 eV on average (0.3% of their size, and 0.02 eV at most). The search can miss a lower path or form. Of 53 routes that a test searched again, twice as hard and with other potentials, 4 ended with a saddle or a resting form over 0.1 eV lower, and 2 with one that much higher, by up to 23% of the barrier. ", "host": {"name": "ZrSi₂", "structure": "ZrSi₂ type (C49)", "space_group": "Cmcm (63)", "r²SCAN lattice constants, Å": [3.688, 14.868, 3.666], "r²SCAN bulk modulus, GPa": 133, "supercell": "120 sites, at least 13.93 Å from their images", "formation energy, eV per atom": {"r²SCAN": -0.66, "PBEsol": -0.76, "RPBE": -0.63, "optB86b-vdW": -0.67}, "r²SCAN mean Bader charges, e": {"Zr": 1.44, "Si": -0.72}, "r²SCAN chemical potentials, in eV from the pure elements'": {"Zr-rich (where Si vacancies cost nothing)": {"Zr": -0.4, "Si": -0.79}, "Si-rich": {"Zr": -1.99, "Si": 0.0}}}, "values": {"migration barrier, eV": {"r²SCAN": 2.3, "PBEsol": 2.28, "RPBE": 2.1, "optB86b-vdW": 2.23}, "solution energy, eV": {"r²SCAN": 0.58, "PBEsol": 0.63, "RPBE": 0.72, "optB86b-vdW": 0.74}, "highest saddle over the guest's own element, eV": {"r²SCAN": 2.88, "PBEsol": 2.91, "RPBE": 2.83, "optB86b-vdW": 2.97}, "directions": "That barrier is for travel within the (0 1 0) plane or any equivalent.", "migration barrier in all three dimensions (an upper bound), eV": {"r²SCAN": 4.21, "PBEsol": 4.25, "RPBE": 4.0, "optB86b-vdW": 3.95}, "agreement": "r²SCAN, PBEsol, RPBE and optB86b-vdW put the migration barrier from 2.10 to 2.30 eV, a spread of 9% of r²SCAN's value."}, "rates": {"about": "Each is log₁₀ of a rate in s⁻¹, as ν exp(−E/kT) with that functional's energy. ν is 5.4 THz, the frequency in a sine-shaped well of the limiting hop's r²SCAN height, length and mass. That leaves out the entropy and the number of equivalent hops, which can add two or more decades, and an error of 0.1 eV is 0.75 decades at 400 °C.", "one interstitial's passages over the highest saddle": {"100 °C": {"r²SCAN": -18.3, "PBEsol": -18.0, "RPBE": -15.6, "optB86b-vdW": -17.4}, "400 °C": {"r²SCAN": -4.5, "PBEsol": -4.3, "RPBE": -3.0, "optB86b-vdW": -4.0}, "800 °C": {"r²SCAN": 1.9, "PBEsol": 2.0, "RPBE": 2.9, "optB86b-vdW": 2.2}}}, "the lowest form, in r²SCAN": {"form": "The guest lies off the sites, 2.02 Å from the nearest.", "guest's nearest atoms' distances, Å": {"Si": [2.27, 2.27, 2.27, 2.28, 2.28], "Zr": [2.92, 2.92, 2.92, 2.92]}, "guest's Bader charge, e": -0.81, "guest's Bader volume, Å³": 13.0, "guest's moment, μB": 0.0, "relaxation volume, Å³": 11.1, "atoms around the guest (x y z from it, Å)": "Si 0.00 0.90 2.08; Si 0.00 0.90 -2.08; Si 0.00 -2.27 0.00; Si -2.09 0.91 0.00; Si 2.09 0.91 0.00; Zr 1.85 -1.28 1.85; Zr -1.85 -1.28 1.85; Zr -1.85 -1.28 -1.85; Zr 1.85 -1.28 -1.85; Zr 0.00 2.98 0.00"}, "the highest saddle, in r²SCAN": {"on a hop in which": "the guest moves 2.04 Å and an atom of Si moves 1.95 Å", "guest's nearest atoms' distances, Å": {"Si": [2.25, 2.28, 2.39, 2.52, 2.89], "Zr": [2.67, 2.72, 2.86]}, "guest's Bader charge, e": -0.5, "guest's Bader volume, Å³": 14.0, "guest's moment, μB": 0.0, "relaxation volume, Å³": 14.6, "atoms around the guest (x y z from it, Å)": "Si -0.98 0.57 -1.95; Si 0.95 1.30 1.61; Si -1.25 0.51 1.97; Si -0.88 -2.36 0.06; Zr 0.93 -1.66 -1.88; Zr 0.93 -1.60 1.99; Zr -0.97 2.70 0.08; Si -2.84 0.54 0.03; Si 2.73 0.51 -1.77"}, "path": {"about": "Energies here are r²SCAN's with the quicker settings, over form A, which is the lowest with the final ones. These hops can be repeated without end, and each round advances the guest by 3.69 Å along [1 0 0] on average.", "forms": {"A": {"energy, eV": 0.0, "form": "The guest lies off the sites, 2.02 Å from the nearest."}, "B": {"energy, eV": 1.65, "form": "The guest is on a site of Si, 0.28 Å from its centre. An atom of Si lies off the sites, 2.22 Å from the guest."}}, "hops": [{"from": "A", "to": "B", "in which": "the guest moves 2.04 Å and an atom of Si moves 1.95 Å", "top, eV": 2.27}, {"from": "B", "to": "A", "in which": "the guest moves 2.04 Å and an atom of Si moves 1.95 Å", "top, eV": 2.27}]}, "run_times": ["r²SCAN relaxation of the perfect supercell, in our DFT code (120 atoms): 83 s on 16 vCPUs (AMD EPYC).", "r²SCAN single points at the full cutoff, on the fine mesh with a search for lower electronic states, and on the coarse mesh, in our DFT code, 5 runs (120 to 121 atoms): 32 to 38 s each on one H100.", "single points in PBEsol, RPBE, optB86b-vdW, in our DFT code, 2 runs (120 to 121 atoms): 11 to 36 s each on one H100.", "relaxations of a reference crystal or molecule in each functional, in our DFT code, 8 runs (1 to 8 atoms): 6 to 79 s each on 8 vCPUs (AMD EPYC).", "a search for forms and paths with the learned potential PET-MAD-S 1.6, which only proposes structures (121 atoms): 1,736 s on 8 vCPUs (AMD EPYC).", "a stretch of the search for the lowest path, which is many r²SCAN relaxations and elastic bands, in our DFT code (121 atoms): 134 s on one H100."]}